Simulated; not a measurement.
{"formula": "Tc3Se4Cl", "space_group": "P-1", "property": "Bader charges", "method": {"name": "r²SCAN+rVV10, with Bader's analysis of the density", "program": "our DFT code", "known_error": "In our tests on over 100 crystals, our DFT code's and VASP's mean charges of an element differed by 0.01 e in the median, and by about 0.3 e at most, in perchlorates, where our DFT code's match a calculation with all the electrons."}, "notes": ["Sites are numbered by element in the order of the structure's list, and are given only where an element's atoms differ by 0.05 e or more.", "A Bader charge is not an oxidation state: in a salt it's usually smaller, and in an alloy it also counts how the atoms share the space.", "Our own script averages the atoms' charges, and gives any maximum of the density on a bond between two like atoms of a non-metal or metalloid to those atoms."], "caution": "The crystal's structure or ground state is in some doubt; see the notes after the results.", "values": {"mean_charges_e": {"Tc": 0.71, "Se": -0.4, "Cl": -0.54}, "charges_of_unlike_sites_e": {"Tc1": 0.65, "Tc2": 0.82, "Tc3": 0.65, "Se1": -0.35, "Se2": -0.34, "Se3": -0.47, "Se4": -0.42}, "mean_basin_volumes_Å3": {"Tc": 13.3, "Se": 26.6, "Cl": 28.9}}, "structure": {"cell": {"a": 6.595, "b": 6.636, "c": 8.755, "alpha": 76.71, "beta": 69.88, "gamma": 86.34}, "sites": [["Tc", "2i", 0.1074, 0.247, 0.4631], ["Tc", "2i", 0.1596, 0.6285, 0.2812], ["Tc", "2i", 0.2237, 0.5382, 0.5701], ["Se", "2i", 0.0444, 0.3394, 0.1893], ["Se", "2i", 0.1678, 0.1747, 0.7368], ["Se", "2i", 0.2814, 0.8987, 0.3928], ["Se", "2i", 0.4747, 0.4104, 0.3124], ["Cl", "2i", 0.3594, 0.7915, 0.0047]], "relaxed_in": "r²SCAN+rVV10", "starting_structure": "a guess, made by putting other elements into another crystal's structure, and relaxing or resizing it with learned potentials"}, "ground_state": {"method": "r²SCAN+rVV10", "program": "our DFT code", "energy_above_hull_meV_per_atom": 0, "magnetic_order": "none"}, "notes_on_the_results": {"notes": ["The remaining notes are on the crystal's structure and ground state.", "At its size, the gap in r²SCAN+rVV10 is typically 20 to 40% too narrow, by our tests, and can be under half the real one."]}, "run_times": {"this_property": ["Our DFT code, r²SCAN+rVV10 single point with Bader charges (16 atoms, 120 k-points): 45 s on 16 vCPUs (Intel Xeon)."]}}